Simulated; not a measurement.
{"series": "Adsorption of C4F6 on metals with adsorbed O", "what_changes": "the metal, with its usual cover of O", "about": "These values are gathered from the members' own records, and the series may have further members that aren't given here. A pair of members is compared in the methods that have both. The methods disagree on it if two put it in opposite orders, each by more than any stated margin, and it's otherwise too close to tell if one is within that margin. Signs are counted likewise. A percentage is null where the mean size is within the margin. Agreement between methods doesn't show that they're right.", "quantities": [{"quantity": "adsorption energy, in eV", "methods_and_checks": ["Plane-wave PAW DFT, with one adsorbate in a periodic slab's cell. A learned potential proposed the poses, r²SCAN+rVV10 relaxed the best, and the other functionals took its lowest structure, which they relaxed again on metals and left as it was elsewhere, so another form may be lower in them. Each value is for the lowest structure found in which the adsorbate stays whole, counted from the clean slab and the free adsorbate, and is negative for binding. A member that reacted in every start, or in effect in its lowest structure, is missing. Reactions weren't searched for and no barrier was calculated, so a member with no remark on a lower product may be only metastable too. Members can also differ in their cell, as each one's coverage shows, and unlike surfaces in their slab's thickness and in how fully they're ended."], "members": [{"member": "Mo(110), with half a layer of O in threefold hollows (2×1)", "note": "0.9 per nm²; C bonded to the surface's Mo at 2.23 Å, with 4 Mo–O bonds of the slab opened; its class is unchecked against measurements", "r²SCAN+rVV10": -1.26, "rev-vdW-DF2": -0.84, "vdW-DF2": -0.53}, {"member": "Ru(0001), with a quarter layer of O in hcp hollows (2×2)", "note": "1.0 per nm²; C bonded to the surface's Ru at 2.10 Å, with 1 Ru–O bond of the slab opened; the search also met a lower product of a reaction, at -3.12 eV in r²SCAN+rVV10; its class is unchecked against measurements", "r²SCAN+rVV10": -2.32, "rev-vdW-DF2": -1.81, "vdW-DF2": -0.74}, {"member": "W(110), with half a layer of O in threefold hollows (2×1)", "note": "0.9 per nm²; C bonded to the surface's W at 2.21 Å; its class is unchecked against measurements", "r²SCAN+rVV10": -0.89, "rev-vdW-DF2": -0.53, "vdW-DF2": -0.13}, {"member": "Ir(111), with a quarter layer of O in fcc hollows (2×2)", "note": "1.0 per nm²; C bonded to the surface's O at 1.29 Å, with 2 Ir–O bonds of the slab opened; the search also met a lower product of a reaction, at -3.57 eV in r²SCAN+rVV10; its class is unchecked against measurements", "r²SCAN+rVV10": -3.0, "rev-vdW-DF2": -2.36}], "agreement": {"margin": 0.05, "all methods": {"on_each_member's_sign": {"agree": 4, "disagree": 0}, "on_each_pair's_order": {"agree": 6, "disagree": 0}}, "rev-vdW-DF2 against r²SCAN+rVV10": {"on_each_member's_sign": {"agree": 4, "disagree": 0}, "on_each_pair's_order": {"agree": 6, "disagree": 0}, "mean_difference": 0.482, "mean_absolute_difference_as_percent_of_the_mean_size": 25.8, "mean_absolute_difference_in_changes_between_members_as_percent_of_their_mean_size": 12.6}, "vdW-DF2 against r²SCAN+rVV10": {"on_each_member's_sign": {"agree": 3, "disagree": 0}, "on_each_pair's_order": {"agree": 3, "disagree": 0}, "mean_difference": 1.02, "mean_absolute_difference_as_percent_of_the_mean_size": 68.7, "mean_absolute_difference_in_changes_between_members_as_percent_of_their_mean_size": 59.4}}}]}